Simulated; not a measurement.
{"series": "Wet etching by OH⁻, with 3 further water molecules: Si–H on cages cut from silicon", "what_changes": "the site", "about": "These values are gathered from the members' own records, and the series may have further members that aren't given here. A pair of members is compared in the methods that have both. The methods disagree on it if two put it in opposite orders, each by more than any stated margin, and it's otherwise too close to tell if one is within that margin. Signs are counted likewise. A percentage is null where the mean size is within the margin. Agreement between methods doesn't show that they're right.", "quantities": [{"quantity": "the free-energy barrier at 25 °C, in kJ/mol, as the largest rise from the separate reactants, their complex or an intermediate", "methods_and_checks": ["Each cluster is a free molecule, whose name gives the bond that breaks after a dash, or as atoms 1 and 2 of its SMILES, and one step's rate isn't a film's etch rate. The functionals' values are def2-TZVPD single points by PySCF 2.15.1, in SMD water unless another continuum is named, on B3LYP-D4's structures, which a learned potential proposed, and with B3LYP-D4's vibrations. Any CCSD(T) is Psi4 1.11's DLPNO, with MP2's correction to the basis limit and ωB97M-V's solvation. The separate reactants are the cluster alone, and the etchant with its waters, each at 1 mol/L but for water, which is pure. Every method's barrier is along the path whose top is the lowest found by ωB97M-V, though it may start from a minimum beside that path, and every method's highest free energy is on that same path, which needn't be the lowest by the other methods. These calculations missed their check against measurements. ωB97M-V's barriers are 13 kJ/mol (17%) off on average for molecules in water, and order 49 of 53 clearly different pairs rightly, but its differences are about as far off as the measured ones are large. Against films' etch rates it's 27 kJ/mol (30%) off for Si, Ge and their compounds, and 44 (54%) too low for metals' oxides. It orders only 24 of 35 clear pairs of films rightly, and wrongly makes nitride faster than silica in dilute HF, and Ge slower than Si in H₂O₂.", "Water's own path also runs in such a bath, so a barrier above water's doesn't mean that this etchant slows the step."], "members": [{"member": "Si–H at a corner of a ten-atom cage cut from silicon and capped with H, as on a (111) face", "note": "Associative.", "ωB97M-V": 98.5, "PBE0-D3(BJ)": 93.0, "r²SCAN-D4": 80.8, "LC-ωPBE-D3(BJ)": 107.8, "ωB97M-V in C-PCM": 90.7}, {"member": "SiH–H on an edge of a ten-atom cage cut from silicon and capped with H, as on a (100) face", "note": "Associative.", "ωB97M-V": 64.7, "PBE0-D3(BJ)": 68.6, "r²SCAN-D4": 63.5, "LC-ωPBE-D3(BJ)": 73.9, "ωB97M-V in C-PCM": 67.5}, {"member": "Si(OH)–H on an edge of a ten-atom cage cut from silicon and capped with H, as on a (100) face", "note": "Associative.", "ωB97M-V": 65.1, "PBE0-D3(BJ)": 71.7, "LC-ωPBE-D3(BJ)": 66.1, "ωB97M-V in C-PCM": 59.5}, {"member": "Si–H on the dimer of a nine-atom cage cut from Si(100) and capped with H", "note": "Associative.", "ωB97M-V": 72.0, "PBE0-D3(BJ)": 70.4, "r²SCAN-D4": 66.1, "LC-ωPBE-D3(BJ)": 81.8, "ωB97M-V in C-PCM": 67.7}]}, {"quantity": "the path's highest free energy above the separate reactants at 25 °C, in kJ/mol", "methods_and_checks": ["Each cluster is a free molecule, whose name gives the bond that breaks after a dash, or as atoms 1 and 2 of its SMILES, and one step's rate isn't a film's etch rate. The functionals' values are def2-TZVPD single points by PySCF 2.15.1, in SMD water unless another continuum is named, on B3LYP-D4's structures, which a learned potential proposed, and with B3LYP-D4's vibrations. Any CCSD(T) is Psi4 1.11's DLPNO, with MP2's correction to the basis limit and ωB97M-V's solvation. The separate reactants are the cluster alone, and the etchant with its waters, each at 1 mol/L but for water, which is pure. Every method's barrier is along the path whose top is the lowest found by ωB97M-V, though it may start from a minimum beside that path, and every method's highest free energy is on that same path, which needn't be the lowest by the other methods. These calculations missed their check against measurements. ωB97M-V's barriers are 13 kJ/mol (17%) off on average for molecules in water, and order 49 of 53 clearly different pairs rightly, but its differences are about as far off as the measured ones are large. Against films' etch rates it's 27 kJ/mol (30%) off for Si, Ge and their compounds, and 44 (54%) too low for metals' oxides. It orders only 24 of 35 clear pairs of films rightly, and wrongly makes nitride faster than silica in dilute HF, and Ge slower than Si in H₂O₂.", "Water's own path also runs in such a bath, so a barrier above water's doesn't mean that this etchant slows the step."], "members": [{"member": "Si–H at a corner of a ten-atom cage cut from silicon and capped with H, as on a (111) face", "ωB97M-V": 98.5, "PBE0-D3(BJ)": 93.0, "r²SCAN-D4": 80.8, "LC-ωPBE-D3(BJ)": 107.8, "ωB97M-V in C-PCM": 90.7}, {"member": "SiH–H on an edge of a ten-atom cage cut from silicon and capped with H, as on a (100) face", "ωB97M-V": 64.7, "PBE0-D3(BJ)": 68.6, "r²SCAN-D4": 63.5, "LC-ωPBE-D3(BJ)": 73.9, "ωB97M-V in C-PCM": 67.5}, {"member": "Si(OH)–H on an edge of a ten-atom cage cut from silicon and capped with H, as on a (100) face", "PBE0-D3(BJ)": 50.8, "r²SCAN-D4": 43.1, "LC-ωPBE-D3(BJ)": 53.3, "ωB97M-V in C-PCM": 38.7}, {"member": "Si–H on the dimer of a nine-atom cage cut from Si(100) and capped with H", "ωB97M-V": 72.0, "PBE0-D3(BJ)": 70.4, "r²SCAN-D4": 66.1, "LC-ωPBE-D3(BJ)": 81.8, "ωB97M-V in C-PCM": 67.7}]}]}